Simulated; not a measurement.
{"series": "Pairs of Y on a site of Zr with a defect on a site of Zr in zircon-type ZrSiO4, at the charge -1", "what_changes": "the partner", "about": "These values are gathered from the members' own records, and the series may have further members that aren't given here. A pair of members is compared in the methods that have both. The methods disagree on it if two put it in opposite orders, each by more than any stated margin, and it's otherwise too close to tell if one is within that margin. Signs are counted likewise. A percentage is null where the mean size is within the margin. Agreement between methods doesn't show that they're right.", "quantities": [{"quantity": "the relaxation volume with the Fermi level tied to the valence band's edge, in Å³", "methods_and_checks": ["Plane-wave PAW DFT, from supercells' stresses, with each method on its own lattice. Against measurements, and as a share of their mean size, HSE06 missed the volumes of 12 dopants in Si, Ge, GaAs and diamond by 20% on average, the pressure shifts of 16 levels in Si, Ge, GaAs and InP by 19%, and the traceless dipoles of 6 defects in Si and diamond by 26%, with every clear sign right. Most of those levels' shifts are largely the band's own. No other host was checked, and so no oxide or nitride."], "members": [{"member": "La on a site of Zr", "HSE06": 26.0, "DD-r²SCAN": 25.6, "HSEsol": 24.6}, {"member": "Y on a site of Zr", "HSE06": 17.7, "DD-r²SCAN": 17.4, "HSEsol": 16.7}], "agreement": {"margin": 0.7, "all methods": {"on_each_member's_sign": {"agree": 2, "disagree": 0}, "on_each_pair's_order": {"agree": 1, "disagree": 0}}, "DD-r²SCAN against HSE06": {"on_each_member's_sign": {"agree": 2, "disagree": 0}, "on_each_pair's_order": {"agree": 1, "disagree": 0}, "mean_difference": -0.35, "mean_absolute_difference_as_percent_of_the_mean_size": 1.6, "mean_absolute_difference_in_changes_between_members_as_percent_of_their_mean_size": 1.2}, "HSEsol against HSE06": {"on_each_member's_sign": {"agree": 2, "disagree": 0}, "on_each_pair's_order": {"agree": 1, "disagree": 0}, "mean_difference": -1.2, "mean_absolute_difference_as_percent_of_the_mean_size": 5.5, "mean_absolute_difference_in_changes_between_members_as_percent_of_their_mean_size": 4.8}}}]}